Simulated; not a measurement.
{"series": "Local modes of Si on a site of Ga paired with another defect, in zinc-blende GaAs", "what_changes": "the partner, with the pair's charge", "about": "These values are gathered from the members' own records, and the series may have further members that aren't given here. A pair of members is compared in the methods that have both. The methods disagree on it if two put it in opposite orders, each by more than any stated margin, and it's otherwise too close to tell if one is within that margin. Signs are counted likewise. A percentage is null where the mean size is within the margin. Agreement between methods doesn't show that they're right.", "quantities": [{"quantity": "the harmonic wavenumber of the highest local vibrational mode of the defect's light atoms and their neighbours, in cm⁻¹", "methods_and_checks": ["Plane-wave PAW DFT in VASP, by finite displacements, in cells of 64 to 224 sites. Each method relaxes the defect itself, on one fixed lattice. A mode counts as local only outside the host's phonon bands, so a defect with none may still vibrate faster than one whose mode lies in a gap between them. Another method's value is for the mode that is highest in r²SCAN, though it may not be that method's own highest. It's r²SCAN's value times their ratio, which may be from a smaller cell or fewer k-points. A small v is a vacancy. For modes of heavier atoms, r²SCAN passed a check against 45 measured lines in semiconductors, with none in an oxide. It found no mode for one. Its harmonic values of the rest were 2.0% off on average and 9% at worst, and its changes between defects in one host were 8% off, with the right sign in 269 of the 270 that were over 3%. HSE06 was about 2% off, and PBEsol and RPBE 3 to 4% too low."], "members": [{"member": "Si_Ga–v_As(0)", "note": "In r²SCAN it lies 12% above the host's phonon bands. The light atom with the largest share is Si (71%), which is nearest to As at 2.44 Å and As at 2.44 Å.", "r²SCAN": 320.0, "HSE06": 335.0, "PBEsol": 305.0, "RPBE": 316.0}, {"member": "Si_Ga–v_Ga(-2)", "note": "In r²SCAN it lies 35% above the host's phonon bands. The light atom with the largest share is Si (82%), which is nearest to As at 2.36 Å and As at 2.40 Å.", "r²SCAN": 386.0, "HSE06": 395.0, "PBEsol": 377.0, "RPBE": 386.0}, {"member": "Si_Ga–v_Ga(0)", "note": "In r²SCAN it lies 32% above the host's phonon bands. The light atom with the largest share is Si (82%), which is nearest to As at 2.37 Å and As at 2.41 Å. Its spin is undecided.", "r²SCAN": 375.0, "HSE06": 386.0, "PBEsol": 373.0, "RPBE": 381.0}, {"member": "Mg_Ga–Si_Ga(0)", "note": "In r²SCAN it lies 37% above the host's phonon bands. The light atom with the largest share is Si (82%), which is nearest to As at 2.35 Å and As at 2.38 Å.", "r²SCAN": 390.0, "HSE06": 401.0, "PBEsol": 386.0, "RPBE": 393.0}, {"member": "Cu_Ga–Si_Ga(-1)", "note": "In r²SCAN it lies 34% above the host's phonon bands. The light atom with the largest share is Si (82%), which is nearest to As at 2.37 Å and As at 2.40 Å.", "r²SCAN": 382.0, "HSE06": 397.0, "PBEsol": 371.0, "RPBE": 386.0}, {"member": "Si_Ga–Zn_Ga(0)", "note": "In r²SCAN it lies 34% above the host's phonon bands. The light atom with the largest share is Si (82%), which is nearest to As at 2.37 Å and As at 2.39 Å.", "r²SCAN": 383.0, "HSE06": 396.0, "PBEsol": 380.0, "RPBE": 387.0}, {"member": "As_Ga–Si_Ga(+1)", "note": "In r²SCAN it lies 35% above the host's phonon bands. The light atom with the largest share is Si (81%), which is nearest to As at 2.34 Å and As at 2.37 Å.", "r²SCAN": 384.0, "HSE06": 396.0, "PBEsol": 374.0, "RPBE": 383.0}], "agreement": {"margin": 10.0, "all methods": {"on_each_member's_sign": {"agree": 7, "disagree": 0}, "on_each_pair's_order": {"agree": 7, "disagree": 0, "too_close_to_tell": 14}}, "HSE06 against r²SCAN": {"on_each_member's_sign": {"agree": 7, "disagree": 0}, "on_each_pair's_order": {"agree": 7, "disagree": 0, "too_close_to_tell": 14}, "mean_difference": 12.3, "mean_absolute_difference_as_percent_of_the_mean_size": 3.3, "mean_absolute_difference_in_changes_between_members_as_percent_of_their_mean_size": 12.0}, "PBEsol against r²SCAN": {"on_each_member's_sign": {"agree": 7, "disagree": 0}, "on_each_pair's_order": {"agree": 7, "disagree": 0, "too_close_to_tell": 14}, "mean_difference": -7.71, "mean_absolute_difference_as_percent_of_the_mean_size": 2.1, "mean_absolute_difference_in_changes_between_members_as_percent_of_their_mean_size": 26.1}, "RPBE against r²SCAN": {"on_each_member's_sign": {"agree": 7, "disagree": 0}, "on_each_pair's_order": {"agree": 7, "disagree": 0, "too_close_to_tell": 14}, "mean_difference": 1.71, "mean_absolute_difference_as_percent_of_the_mean_size": 0.8, "mean_absolute_difference_in_changes_between_members_as_percent_of_their_mean_size": 18.8}}}]}